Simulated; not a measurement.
{"film": "amorphous In–Sn–Zn oxide (In:Sn:Zn = 1:1:1)", "defect": "one H in an oxygen vacancy", "series": "Single H atoms in oxygen vacancies in amorphous In–Sn–Zn oxide (In:Sn:Zn = 1:1:1), from site to site", "method": "Plane-wave PAW DFT in our DFT code, at the one k-point (¼, ¼, ¼) and at the film's own fixed lattice. r²SCAN found the structures, with the middle of a smooth cutoff at 330 eV in the searches and then at 540 eV. HSE06, DD-PBE0 and HISS are single points at those structures, at 510 eV. DD-PBE0 has 1/ε∞ = 0.256 of exact exchange, by the film's calculated ε∞, and HISS is a double range-separated hybrid. An even number of electrons was relaxed without spin, and then tested for a lower magnetic state in r²SCAN, but in the hybrids only at saddles with a narrow gap. \"HSE06, relaxed\" is no single point, but has each structure converged again in HSE06. At each charge DFT relaxed starting structures about the site, and for a full shell that stayed there a learned potential proposed more. The lowest form at the site was taken, which needn't be the lowest in the cell. Where hops were searched, it then settled, step by step, into any lower minimum that it reaches with its electrons kept, either over less than 0.2 eV or, if that minimum is no hop away, by a way no higher than its lowest hop. Values are for the settled form unless they say otherwise. Only forms with the H on metal were searched, and a hydroxyl beside trapped electrons may lie lower, as one did by 1.1 eV in r²SCAN in a cell of amorphous SnO₂. Further electrons count as the defect's if a metal within 4.2 Å of the H has a good share of them, so their trap may be a new bond beside it. Some starts at −1 moved metals, an O or the H by 1 to 3 Å to make room for one, and how fast such a form arises is unknown. The learned potential followed up only the first round of those starts, and only where that gave a new or lower form. A hop moves an O or H by over 1.5 Å to another site, or changes what an H is bonded to. It keeps any trapped electrons at every minimum and saddle on its way, and in r²SCAN has a barrier back of at least 0.15 eV. Its barrier is r²SCAN's highest saddle over the start, with no zero-point energy or correction for images. Where it has several, those within 0.1 eV of that one were tested too, and some lower ones, as where its prefactor is large. Its rate adds the waiting time over any of them that lengthens the wait by a quarter or more in some method. An untested one may still be the slowest. A rate is along that one way, and counts no time in any minimum but the start. A hop's end may fall further. A single hop may be undone, so these aren't the activation energies of diffusion. Climbing-image nudged elastic bands (NEBs) ran towards the likeliest neighbouring minima. A saddle was sought at each hump, and any that converged was relaxed down both sides, until saddles, or NEBs with no hump, joined the two ends, or a few rounds had run. The lowest hops found are given, with each sort of end in turn. Rates are from harmonic transition-state theory with quantum modes and no thermal expansion, times Skodje and Truhlar's tunnelling factor for a parabolic barrier. A prefactor is one saddle's rate divided by exp(−barrier/kT), so it includes the zero-point energy, which the barrier leaves out. Every method's rate has r²SCAN's prefactor, in which any other mode within 15 cm⁻¹ of zero counts as 15. The modes are the whole cell's, at the lower cutoff. Structures and charges are r²SCAN's. A metal counts as bonded to O and to H within 2.65 and 2.45 Å for In, 2.6 and 2.35 Å for Sn and 2.5 and 2.25 Å for Zn. A bond to O is broken or made if it passes that by 0.15 Å on both sides. Coordinates are in Å from the O, the vacant site, the H or the middle of two H.", "film's_making": "The film is modelled by 6 cubic and periodic cells of 150 atoms, with no surface and no hydrogen of their own. They're fully oxidised (In at +3, Sn at +4, Zn at +2), so no cation dopes them, and they have no carriers. A learned potential cooled each from a melt, at 30 K/ps from 1,900 to 700 K, at no pressure. Its cations began mixed at random, and cells so small can't show whether they would separate. 1 more of this film's cells was dropped for beginning to crystallise. r²SCAN relaxed the cells to zero pressure, though a cube keeps a shear stress, mostly of 1 to 2 GPa, and aged them: it put a vacancy (neutral, and +2) or a proton at each O, or a hydride beside each metal atom, relaxed, undid that and relaxed again, and kept forms that were over 0.04 eV lower with no O–O or metal–metal bond. A wider search can still find lower ones. A sputtered or ALD film isn't made so, and its structure may differ.", "known_errors": "A random sample of defects was repeated, across some tens of amorphous oxides of In or Sn with various other cations. At the same structures, 55 r²SCAN barriers differed in VASP by 0.04 eV (root mean square; 5% of their mean). Against the RPA at the same structures, 227 barriers differed by 14% of their mean in r²SCAN, 8% in HSE06, 7% in DD-PBE0 and 18% in HISS (root mean squares). On average r²SCAN's were 7% lower, and HISS's 7% higher. The following tests are of the same methods in amorphous In–Ga–Zn oxides, and not in this film. At 34 sites r²SCAN's search was repeated with twice the effort and another seed. Of their 50 lowest barriers, 37 stayed within 0.05 eV. The rest moved by a median of 24%, and three several-fold, mostly as the defect began in another form. At the full cutoff and with opposite finite differences, 12 hops' r²SCAN prefactors moved by 0.08 of a decade (root mean square; 20%), but the harmonic approximation itself wasn't tested. Converged again in cells eight times as large, in r²SCAN at the lower cutoff, 61 barriers moved by 0.10 eV (root mean square; 12% of their mean), and most where the defect rearranges the film widely. Nine more had saddles whose filled level lay over r²SCAN's conduction edge or within 0.3 eV of it, and at least four of those ionised. Even with their electrons kept at the defect, the nine fell by 25% on average (17% in HSE06 at those structures), and two by over 75%.", "lab_check": "Nothing that this method gives for defects in this film has been checked against measurements. Against six measured amorphous oxides with Sn or Mg, HSE06's gaps were on average 31% too narrow, and HISS's and DD-PBE0's 12 and 15% off (root mean squares). What follows is of the same method in oxides of In, Ga and Zn alone. We found no measured barrier or rate that is known to be this defect's, so these values are unchecked. Models of films' anneals and transistors' drift that were built on like calculations have missed their tests against measurements.", "cell": {"atoms": "In20 Sn20 Zn20 O90", "side_Å": 12.4, "film's_density_g/cm³": 6.49}, "site": "cell 2, site 104 (In2Sn), an O that was chosen at random, apart from its cell's others", "charges": [{"charge": "+1", "start": {"vacant_O_site_in_the_perfect_film": {"its_metals_(and_how_many_O_each_has)": "In at 2.05 Å (5 O), Sn at 2.08 Å (6 O), In at 2.14 Å (6 O)", "Bader_charge_e": -1.3, "electron's_potential_energy_over_the_mean_at_O_eV": 0.31}, "hydrogen_is": "H on metal", "hydrogen": [{"nearest_O_Å": 2.576, "its_metals": "In at 1.87 Å (5 O), In at 1.99 Å (5 O)", "Bader_charge_e": -0.48}]}, "search": "36 relaxations at neighbouring places, 26 NEBs and 33 saddles", "ionising": "It can give electrons to the conduction band, as it becomes a hydroxyl. In r²SCAN the lowest such way found has its top 1.55 eV over the start. That is only an upper bound, and has no rate, since the band lies well over its true edge at this k-point.", "hops": [{"hop": "from H on metal to a hydroxyl", "saddles_on_the_way": 4, "H_moves_Å": [2.73], "film's_change": {"furthest_move": "In by 1.26 Å", "move_over_0.5_Å": "3 In, 2 O and 1 Zn", "bonds_broken": "5 In–O and 1 Zn–O", "bonds_made": "3 In–O, 2 Sn–O and 1 Zn–O"}, "saddle": {"its_unstable_mode_moves_most": "H", "hydrogen": [{"nearest_O_Å": 1.476, "its_metals": "In at 1.85 Å (3 O), In at 2.24 Å (5 O)", "Bader_charge_e": -0.01}], "atoms_within_3.5_Å_of_the_moving_H_xyz": "H 0.00 0.00 0.00; O -0.35 -1.31 0.59; In 0.24 1.74 -0.58; In -1.47 -1.19 -1.19; Zn -1.41 -0.63 2.15; O 2.15 -0.29 1.52; In 1.75 -2.00 0.47; O -2.73 0.11 0.01; O 1.35 -1.99 -1.72; O -0.66 2.90 1.02; O 2.20 2.26 -0.29; O -2.06 0.05 -2.76", "imaginary_wavenumber_cm⁻¹": 796}, "end": {"hydrogen_is": "a hydroxyl", "hydrogen": [{"nearest_O_Å": 1.011, "next_O_Å": 1.57, "between_those_O_Å": 2.57, "nearest_O's_metals": "Zn at 1.98 Å (4 O), In at 2.21 Å (5 O), In at 2.23 Å (5 O)", "Bader_charge_e": 0.63}], "trapped_electrons": {"of_the_highest_filled_level": "In with 3 O has 26% (and gains 0.82 e), In with 5 O has 9% (and gains 0.24 e)", "closest_of_those_metals": "In–In at 2.91 Å, against 3.56 in the perfect film"}}, "end_over_the_start_eV": {"r²SCAN": -0.95, "HSE06": -0.94, "DD-PBE0": -0.93, "HISS": -0.71, "HSE06, relaxed": -0.95}, "barrier_eV": {"r²SCAN": 0.85, "HSE06": 0.99, "DD-PBE0": 1.0, "HISS": 1.3, "HSE06, relaxed": 0.99}, "barrier's_range_across_methods": {"eV": 0.45, "percent_of_their_mean": 43}, "zero-point_change_eV": -0.11, "rates": {"100 °C": {"prefactor_THz": 1700.0, "log10_of_the_rate_per_second": {"r²SCAN": 3.7, "HSE06": 1.9, "DD-PBE0": 1.7, "HISS": -2.3, "HSE06, relaxed": 1.9}, "range_in_decades": 6.0, "H's_rate_over_D's": 2.0}, "250 °C": {"prefactor_THz": 850.0, "log10_of_the_rate_per_second": {"r²SCAN": 6.7, "HSE06": 5.4, "DD-PBE0": 5.3, "HISS": 2.4, "HSE06, relaxed": 5.4}, "range_in_decades": 4.3, "H's_rate_over_D's": 1.6}, "400 °C": {"prefactor_THz": 620.0, "log10_of_the_rate_per_second": {"r²SCAN": 8.4, "HSE06": 7.4, "DD-PBE0": 7.3, "HISS": 5.1, "HSE06, relaxed": 7.4}, "range_in_decades": 3.3, "H's_rate_over_D's": 1.5}}}, {"hop": "from H on metal to a hydroxyl", "saddles_on_the_way": 5, "H_moves_Å": [2.77], "film's_change": {"furthest_move": "In by 1.40 Å", "move_over_0.5_Å": "2 In, 2 O and 1 Zn", "bonds_broken": "4 In–O and 2 Zn–O", "bonds_made": "2 In–O, 1 Sn–O and 1 Zn–O"}, "saddle": {"its_unstable_mode_moves_most": "H", "hydrogen": [{"nearest_O_Å": 1.63, "its_metals": "In at 1.83 Å (3 O)", "Bader_charge_e": -0.05}], "atoms_within_3.5_Å_of_the_moving_H_xyz": "H 0.00 0.00 0.00; O -0.41 1.41 -0.70; In 0.65 -0.59 1.61; In -2.34 0.62 -1.19; O -0.73 0.60 2.68; O 2.30 0.66 1.72; O -2.27 -1.57 -1.03; O 0.35 -2.02 -2.31; Sn 1.98 -2.06 -1.18; O 2.67 -0.14 -1.68; In -1.59 -2.79 0.52; In 1.81 1.79 -2.08; O -3.13 1.38 0.68", "imaginary_wavenumber_cm⁻¹": 966}, "end": {"hydrogen_is": "a hydroxyl", "hydrogen": [{"nearest_O_Å": 0.98, "next_O_Å": 1.96, "between_those_O_Å": 2.93, "nearest_O's_metals": "Sn at 2.18 Å (6 O), In at 2.21 Å (5 O)", "Bader_charge_e": 0.58}], "trapped_electrons": {"of_the_highest_filled_level": "In with 3 O has 27% (and gains 0.83 e), In with 5 O has 7% (and gains 0.18 e)", "closest_of_those_metals": "In–In at 2.95 Å, against 3.56 in the perfect film"}}, "end_over_the_start_eV": {"r²SCAN": -0.63, "HSE06": -0.65, "DD-PBE0": -0.64, "HISS": -0.46, "HSE06, relaxed": -0.65}, "barrier_eV": {"r²SCAN": 0.87, "HSE06": 1.07, "DD-PBE0": 1.08, "HISS": 1.39, "HSE06, relaxed": 1.06}, "barrier's_range_across_methods": {"eV": 0.52, "percent_of_their_mean": 48}, "zero-point_change_eV": -0.1, "rates": {"100 °C": {"prefactor_THz": 590.0, "log10_of_the_rate_per_second": {"r²SCAN": 3.0, "HSE06": 0.4, "DD-PBE0": 0.2, "HISS": -4.0, "HSE06, relaxed": 0.5}, "range_in_decades": 7.0, "H's_rate_over_D's": 2.4}, "250 °C": {"prefactor_THz": 260.0, "log10_of_the_rate_per_second": {"r²SCAN": 6.0, "HSE06": 4.1, "DD-PBE0": 4.0, "HISS": 1.0, "HSE06, relaxed": 4.2}, "range_in_decades": 5.0, "H's_rate_over_D's": 1.8}, "400 °C": {"prefactor_THz": 190.0, "log10_of_the_rate_per_second": {"r²SCAN": 7.8, "HSE06": 6.3, "DD-PBE0": 6.2, "HISS": 3.9, "HSE06, relaxed": 6.4}, "range_in_decades": 3.9, "H's_rate_over_D's": 1.6}}}, {"hop": "H moves among the metals", "saddles_on_the_way": 1, "H_moves_Å": [4.34], "film's_change": {"furthest_move": "O by 0.41 Å", "bonds_broken": "1 In–O"}, "saddle": {"its_unstable_mode_moves_most": "H", "hydrogen": [{"nearest_O_Å": 2.229, "its_metals": "In at 1.74 Å (5 O)", "Bader_charge_e": -0.35}], "atoms_within_3.5_Å_of_the_moving_H_xyz": "H 0.00 0.00 0.00; In -1.63 0.59 -0.12; O 2.13 0.28 0.59; Zn 0.85 -0.49 -2.06; O -0.64 1.92 1.29; O 0.95 -2.07 -0.84; O -1.11 -0.85 -2.10; O -1.89 -1.67 0.56; In 0.80 0.93 2.36; O 1.37 1.36 -2.26; Sn -1.07 -2.59 -1.07; Sn 2.44 -1.77 0.48; In 2.43 2.06 -0.53", "imaginary_wavenumber_cm⁻¹": 260}, "end": {"hydrogen_is": "H on metal", "hydrogen": [{"nearest_O_Å": 2.302, "its_metals": "In at 1.85 Å (5 O), In at 1.98 Å (4 O)", "Bader_charge_e": -0.42}]}, "end_over_the_start_eV": {"r²SCAN": 1.69, "HSE06": 1.71, "DD-PBE0": 1.71, "HISS": 1.83, "HSE06, relaxed": 1.7}, "barrier_eV": {"r²SCAN": 1.96, "HSE06": 1.94, "DD-PBE0": 1.94, "HISS": 2.06, "HSE06, relaxed": 1.92}, "barrier's_range_across_methods": {"eV": 0.14, "percent_of_their_mean": 7}, "zero-point_change_eV": 0.01, "rates": {"100 °C": {"prefactor_THz": 2.8, "log10_of_the_rate_per_second": {"r²SCAN": -14.0, "HSE06": -13.7, "DD-PBE0": -13.8, "HISS": -15.4, "HSE06, relaxed": -13.5}, "range_in_decades": 1.9, "H's_rate_over_D's": 1.1}, "250 °C": {"prefactor_THz": 3.2, "log10_of_the_rate_per_second": {"r²SCAN": -6.4, "HSE06": -6.1, "DD-PBE0": -6.2, "HISS": -7.3, "HSE06, relaxed": -6.0}, "range_in_decades": 1.4, "H's_rate_over_D's": 1.2}, "400 °C": {"prefactor_THz": 3.4, "log10_of_the_rate_per_second": {"r²SCAN": -2.1, "HSE06": -2.0, "DD-PBE0": -2.0, "HISS": -2.9, "HSE06, relaxed": -1.8}, "range_in_decades": 1.1, "H's_rate_over_D's": 1.2}}}]}], "note_on_the_runs": "A run of rough relaxations has up to four, with the time of all and the steps of the longest.", "run_times": ["rough r²SCAN relaxations of a search, in our DFT code, 9 runs (150 atoms): 414 to 1,976 s each on 4 vCPUs (AMD EPYC, Intel Xeon).", "rough r²SCAN bands, with their saddles and descents, in our DFT code, 26 runs (150 atoms): 299 to 4,816 s each on 4 vCPUs (AMD EPYC, Intel Xeon).", "r²SCAN saddle search and single point, in our DFT code, 4 runs (150 atoms): 355 to 626 s each on 8 vCPUs (Intel Xeon).", "single points in HSE06, DD-PBE0, HISS, with the search for lower states, in our DFT code, 6 runs (150 atoms): 570 to 1,165 s each on 16 vCPUs (AMD EPYC, Intel Xeon).", "HSE06 saddle search and single point, in our DFT code, 3 runs (150 atoms): 521 to 864 s each on 16 vCPUs (AMD EPYC, Intel Xeon).", "r²SCAN relaxation and single point, in our DFT code, 3 runs (150 atoms): 297 to 415 s each on 8 vCPUs (Intel Xeon).", "HSE06 relaxation and single point, in our DFT code, 3 runs (150 atoms): 352 to 615 s each on 16 vCPUs (AMD EPYC).", "the whole cell's rough r²SCAN force constants, by finite differences, in our DFT code, 4 runs (150 atoms): 138 to 155 s each on one H100."]}